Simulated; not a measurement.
{"material": "Pm-3m LaPb₃(110) on P2₁2₁2₁ Tl₂S₅(001)", "family": "metals on semiconductors and insulators", "design": {"substrate": "Tl2S5", "film": "LaPb3", "fit": 1}, "method": "Our DFT code. r²SCAN+rVV10 with PAW at 480 eV and a dipole correction, on two stoichiometric slabs that meet at one interface, in vacuum. A metal's slab is about 12 Å thick, and another's about 18 to 22 Å, or less in the densest crystals. The learned potential PET-MAD, with D3, thins the strained film, relaxes each slab's far face, and searches the placings of a few stored endings. It moves a magnetic metal, and some other magnets, only as a whole, and those thin as a usual metal does. For up to three pairs of endings, DFT then relaxes up to 6 Å on each side of the interface, with the rest of the film rigid, and the same atoms of each slab alone. The values are those of the pair with the highest work of separation less the cost of its two cuts, which is the potential's less what the bare slabs gain in DFT. Band edges are the unstrained bulk crystals' in HSE06, plus spin–orbit shifts from r²SCAN in VASP where an element is as heavy as Cu (in a magnet, only with Se, Br, Te or I). They are lined up by the atoms' potentials in each slab's middle, and followed to the interface along any field there. Where a metal's carriers enter r²SCAN's own bands, they are read just behind the relaxed atoms. The crystals were relaxed once beforehand in VASP's r²SCAN+rVV10, and PET-MAD ranked their faces.", "check_against_measurements": {"summary": "The barriers were compared with published measurements on 249 pairs, whatever face was measured and with a pair's two barriers related by its measured gap, and were 0.45 eV off for electrons and 0.53 for holes (root mean square), with the largest misses on wide gaps. Their differences between two substrates under one metal beat predicting none, though for electrons only narrowly without the gaps of over 5 eV, but those between two metals on one substrate didn't: they were 0.44 eV off against 0.38, though 70% of those measured at 0.2 eV or more had the right sign. The works were compared with those of 62 pairs, mostly from liquid drops on ceramics or glass and then raised by 28% (the median by which the solid metals' calculated surface energies exceed their liquids' measured surface tensions), and were 0.76 J/m² too high on average, most of all on nitrides, SiC and diamond, and their differences were worse than predicting none (1.04 against 0.54 J/m²). The dipole is unchecked. Where two metals' barriers were calculated to differ by 0.65 eV or more, the measured difference was typically a third of that, so a ranking of metals is the calculation's, and may not hold in real contacts. The 25 electron barriers that were calculated at 0.6 eV or less, with 1.5 eV or more for holes, were 0.5 eV too low on average. About a fifth of the library was added after this comparison: most of its magnets, ordered alloys and semimetals, every crystal of over 24 atoms, and those with Pr, Nd or a noble gas. Eleven electron barriers with those metals, seven of them Cr's, were then 0.77 eV off, or 0.43 without Cr on BN, which was 2.2 eV too low. Three more were stopped unfinished.", "properties": {"electron barrier": {"bar": "missed, with an error in a change of substrate of 0.63 eV, against a bar of 0.40 and 1.31 for predicting no change", "least_change_taken_as_resolved": "0.65 eV"}, "hole barrier": {"bar": "missed, with an error in a change of substrate of 0.80 eV, against a bar of 0.40 and 1.71 for predicting no change", "least_change_taken_as_resolved": "0.8 eV"}}, "failed": {"a barrier's change between two metals on one substrate": "an error of 0.44 eV, against a bar of 0.40 and 0.38 for predicting no change", "work of separation": "an error in a change of 1.04 J/m², against a bar of 0.45 and 0.54 for predicting no change"}}, "known_limit": "Against measurements of liquid metals on crystals with a gap, this method's works of separation did worse than predicting no change. They are those of ideal, clean faces, and can be many times the measured ones, above all on diamond, SiC and nitrides.", "no_result": "The band edges of bulk Tl₂S₅ couldn't be calculated, so no DFT was run on the interface. The electrons did not reach self-consistency.", "run_times": ["r²SCAN+rVV10 potentials and edges of a bulk crystal in our DFT code (28 atoms): 10 s on 16 vCPUs (AMD EPYC).", "HSE06 band edges of a bulk crystal in our DFT code (28 atoms): 12 s on 60 vCPUs (AMD EPYC).", "a step, with no result: 1,318 s on 16 vCPUs (AMD EPYC).", "structure search with the learned potential PET-MAD and D3 (190 atoms): 535 s on 16 vCPUs (AMD EPYC)."]}